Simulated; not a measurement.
{"formula": "SeS", "space_group": "P1", "property": "surface energy and band edges", "of": {"face": "(1 0 0)", "terminations": ["2 S, with SeS at 0.72 Å beneath it as cut", "2 Se, with SeS at 0.87 Å beneath it as cut"]}, "method": {"name": "r²SCAN+rVV10 on a slab", "program": "dft"}, "notes": ["The cut breaks no bond between nearest neighbours.", "The slab's two sides differ, so its energy and stress are their means, and any pair of numbers is in the order of the terminations.", "The slab is bare and stoichiometric. A learned potential (PET-OMat) chose its cut.", "The remaining notes are on the crystal's structure and ground state.", "The gap in r²SCAN+rVV10 is typically 20 to 30% too narrow, by our tests."], "caution": "Some of these results are doubtful; see the notes after them.", "structure": {"cell": {"a": 4.273, "b": 4.34, "c": 9.434, "alpha": 89.98, "beta": 90.27, "gamma": 118.15}, "sites": [["Se", "1a", 0, 0, 0], ["Se", "1a", 0.0042, 0.0058, 0.5108], ["Se", "1a", 0.7728, 0.2282, 0.1783], ["S", "1a", 0.5772, 0.8123, 0.8314], ["S", "1a", 0.5829, 0.811, 0.3437], ["S", "1a", 0.7697, 0.1977, 0.6795]], "relaxed_in": "r²SCAN+rVV10", "starting_structure": "a guess, made by putting other elements into another crystal's structure, and relaxing or resizing it with learned potentials", "slab": {"atoms": 36, "thickness_A": 22.6, "surface_cell": {"a": 4.34, "b": 9.43, "gamma": 90.0}}}, "values": {"mean_surface_energy_J_per_m2": null, "ionisation_energy_eV": null, "electron_affinity_eV": null}, "ground_state": {"method": "r²SCAN+rVV10", "program": "dft", "energy_above_hull_meV_per_atom": 42, "magnetic_order": "none"}, "notes_on_the_results": {"notes": ["As cut, the slab has an electric field inside, from a polar cut or from charge that passes between its sides, and it wasn't relaxed. Another termination of this face needn't have one. Such a field tilts a slab's levels, and makes its energy depend on its thickness. So its figures are unreliable, and none is given as a value."], "on_the_method": {"known_error": "None applies, since it gives no value."}}, "run_times": {"this_property": ["The learned potential PET-OMat, first guess at the structure, which DFT may not use (6 atoms): 17 s on 4 vCPUs (AMD EPYC).", "The learned potential PET-OMat, screening and relaxations of candidate slabs, 6 runs (at most 128 atoms): from 52 s (1 face) to 5.9 min (14 faces) on 16 vCPUs, summing to 13 min.", "r²SCAN+rVV10 single point, 22 runs: from 7 s (12 atoms, 120 k-points) to 3.8 min (84 atoms, 42 k-points, cell with vacuum) on 16 vCPUs (AMD EPYC), summing to 18 min.", "r²SCAN+rVV10 single point, 8 runs: from 8 s (6 atoms, 105 k-points) to 20 s (24 atoms, 6 k-points, cell with vacuum) on 4 vCPUs (AMD EPYC), summing to 1.9 min.", "r²SCAN+rVV10 relaxation in a fixed cell, 8 runs (cell with vacuum): from 25 s (24 atoms, 12 k-points, 8 steps) to 3.8 min (84 atoms, 9 k-points, 8 steps) on 16 vCPUs (AMD EPYC), summing to 11 min.", "r²SCAN+rVV10 single point with band energies, 4 runs (cell with vacuum): from 49 s (36 atoms, 15 k-points, bands at 35 k-points) to 6.0 min (84 atoms, 12 k-points, bands at 17 k-points) on 16 vCPUs (AMD EPYC), summing to 10 min.", "r²SCAN+rVV10 single point with band energies, 2 runs (6 atoms, bands at 1 k-point): 6 s (50 k-points) and 7 s (72 k-points) on 4 vCPUs (AMD EPYC).", "HSE06 single point with band energies (6 atoms, 72 k-points, bands at 5 k-points): 27 s on 16 vCPUs (AMD EPYC).", "HSE06 single point, 4 runs (cell with vacuum): from 33 s (24 atoms, 6 k-points) to 2.3 min (60 atoms, 4 k-points) on 16 vCPUs (AMD EPYC), summing to 5.3 min.", "Together these used 16 vCPU-hours.", "These runs were for 7 cuts of its faces together."]}}